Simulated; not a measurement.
{"material": "Cmcm DyCl₃(001) on I4/mcm CsN₃(112)", "family": "junctions of semiconductors and insulators", "design": {"substrate": "CsN3", "film": "DyCl3", "fit": 1}, "method": "One abrupt interface between two stoichiometric slabs in vacuum, at 0 K, with the film strained to the substrate. Indices are on the axes of each space group's standard setting. Each crystal was relaxed beforehand in r²SCAN+rVV10 in VASP. The learned potential PET-MAD ranked its faces and endings, and with D3 chose the arrangement, and but for magnetic metals and some other magnets set the film's thinning and inner displacements and each slab's far face, which DFT holds as they are. r²SCAN+rVV10 in our DFT code (PAW, 480 eV, dipole correction) relaxed up to 6 Å on each side of the interface, and the same atoms of each slab alone, for up to three pairs of endings. The values are those of the pair with the highest work of separation less the cost of its two cuts, which is the potential's less what the bare slabs gain in DFT. Band edges are those of the unstrained bulk crystals in HSE06, plus any spin–orbit shift from r²SCAN in VASP, lined up by the atoms' potentials in each slab's middle, and followed to the interface along any field there.", "check_against_measurements": {"summary": "The valence offsets were compared with published measurements on 103 pairs, whatever face was measured, and the conduction offsets on 40, many of them derived from measured gaps. They were 0.91 and 0.93 eV off (root mean square). Half of the valence offsets were within 0.38 eV, but 19 missed by over 1 eV, and the worst by 3.9 eV. Sorted afterwards, those with a face that is said to be made neutral by a partly filled plane, or with a warning of a field, did no better than predicting no change, and those with a gap of over 6 eV were about 1.2 eV off. The work and the dipole are unchecked. About a fifth of the library was added after this comparison: most of its magnets, ordered alloys and semimetals, every crystal of over 24 atoms, and those with Pr, Nd or a noble gas.", "properties": {"valence offset": {"bar": "missed, with a mean error in a change of 0.92 eV, against a bar of 0.35 and 1.76 for predicting no change", "least_change_taken_as_resolved": "0.95 eV"}, "conduction offset": {"bar": "missed, with a mean error in a change of 0.70 eV, against a bar of 0.35 and 1.42 for predicting no change", "least_change_taken_as_resolved": "0.95 eV"}}}, "known_limit": "Where our DFT code holds a lanthanide's 4f shell in the core, it uses pslibrary's PAW files with an added f projector. That projector was set by agreement with VASP, so a repeat in VASP isn't wholly independent. Our DFT code often warns that a k-mesh, which is shifted off Γ, lacks the crystal's symmetry. For 107 bulk crystals with that warning, the HSE06 gaps were within 0.1 eV of VASP's. Its effect on the slabs is untested.", "warnings": ["The 4f electrons of Dy are held in the core, as for a trivalent atom, by pslibrary's PAW files with an added f projector that was set by agreement with VASP.", "Nothing tests how far the two crystals would react in time, or whether this interface could be grown. Other faces, endings or oxygen contents can give very different values."], "substrate": {"formula": "CsN3", "space_group": "I4/mcm", "lattice_lengths_A": [6.496, 6.496, 7.977], "face": "(112)", "cells_in_the_ending": 1, "outer_planes_before_relaxing": "N, Cs₂N₄ at 0.8 Å, N at 1.6 Å", "on_the_relaxed_bare_face": "each element's outermost atom lies at a depth of 0.0 Å for N and 0.1 Å for Cs", "hse06_gap_eV": 5.4, "r2scan_rvv10_gap_without_spin_orbit_coupling_eV": 4.51, "spin_orbit_coupling_included": true, "bare_ionisation_energy_eV": 5.28, "bare_electron_affinity_eV": -0.13}, "film": {"formula": "DyCl3", "space_group": "Cmcm", "lattice_lengths_A": [3.777, 11.799, 8.463], "face": "(001)", "cells_in_the_ending": 1, "outer_planes_before_relaxing": "Cl, DyCl at 1.6 Å", "on_the_relaxed_bare_face": "each element's outermost atom lies at a depth of 0.0 Å for Cl and 1.7 Å for Dy", "note": "The lattice lengths are the unstrained crystal's, and the bare levels the strained film's.", "hse06_gap_eV": 4.78, "r2scan_rvv10_gap_without_spin_orbit_coupling_eV": 3.98, "spin_orbit_coupling_included": true, "bare_ionisation_energy_eV": 8.61, "bare_electron_affinity_eV": 3.83}, "fit": "5 cells of DyCl₃(001) on 2 of CsN₃(112), with [510] along [1-31], in 111.8 Å² and 196 atoms; the film is strained by +3.1% and −2.7% in the plane and +0.6% along its normal", "values": {"valence_offset_eV": -1.85, "conduction_offset_eV": -2.47, "work_of_separation_J_per_m2": 0.3, "shortest_distance_across_A": 2.34, "interface_dipole_eV": 1.49, "alignment": "staggered (type II), with the lower conduction edge in DyCl₃ and the higher valence edge in CsN₃"}, "standard_errors": {}, "definitions": {"valence_offset_eV": "The film's valence edge less the substrate's.", "conduction_offset_eV": "The film's conduction edge less the substrate's.", "work_of_separation_J_per_m2": "The energy to part the interface into two relaxed slabs, with the film still strained.", "shortest_distance_across_A": "The shortest distance between an atom of the substrate and one of the film.", "interface_dipole_eV": "How far joining raises the film's levels against the substrate's, from where a common vacuum level puts them."}, "search": ["the learned potential PET-MAD, with D3's dispersion, relaxed 32 placings, and has a work of separation of 0.31 J/m² for this one", "CsN₃ ends, before relaxing and in one cell of its face, in N, Cs₂N₄ at 0.8 Å, N at 1.6 Å", "DyCl₃ ends, before relaxing and in one cell of its face, in Cl, DyCl at 1.6 Å", "the potential has no spin, and was given Y in place of Dy"], "other_endings": [], "bonding": "shortest distance across 2.34 Å (Dy–N, the film's atom first); contacts within 1.17 times their covalent radii and 0.7 Å of both atoms' shortest: Dy–N 0.9 per nm² at 2.34 Å, Cl–Cs 5.4 per nm² at 3.36–3.84 Å", "structure": {"cell_A": [[6.084, 9.187, 0.0], [-6.084, 9.187, 0.0], [0.0, 0.0, 51.84]], "symbols": "N Cs Cs N N N N N N Cs Cs N N N N N N Cs Cs N N N N N N Cs Cs N N N N N N Cs Cs N N N N N N Cs Cs N N N N N N Cs Cs N N N N N N Cs Cs N N N N N N Cs Cs N N N N N N Cs Cs N N N N N N Cs Cs N N N N N N Cs Cs N N N N N Cl Dy Cl Cl Cl Dy Cl Cl Cl Dy Cl Cl Cl Dy Cl Cl Cl Dy Cl Cl Cl Dy Cl Cl Cl Dy Cl Cl Cl Dy Cl Cl Cl Dy Cl Cl Cl Dy Cl Cl Cl Dy Cl Cl Cl Dy Cl Cl Cl Dy Cl Cl Cl Dy Cl Cl Cl Dy Cl Cl Cl Dy Cl Cl Cl Dy Cl Cl Cl Dy Cl Cl Cl Dy Cl Cl Cl Dy Cl Cl Cl Dy Cl Cl Cl Dy Cl Cl Cl Dy Cl Cl Cl Dy Cl Cl Cl Dy Cl Cl", "substrate_atoms": 96, "positions_from_the_learned_potential_A": [[-4.32, 11.5, 6.77], [-2.36, 13.82, 6.84], [-2.37, 9.16, 6.83], [0.66, 2.31, 7.17], [0.68, 6.89, 6.91], [0.69, 5.72, 6.93], [0.68, 8.07, 6.89], [-0.44, 11.49, 7.59], [4.2, 6.9, 9.06], [-5.78, 9.21, 9.88], [0.3, 4.58, 9.89], [3.35, 6.9, 9.87], [-2.74, 11.48, 9.86], [-2.73, 10.3, 9.87], [-2.74, 12.65, 9.86], [2.49, 6.89, 10.68], [0.87, 2.3, 12.15], [3.02, 4.59, 12.92], [-3.07, 9.19, 12.92], [-0.03, 11.48, 12.92], [-0.03, 16.08, 12.92], [-0.03, 14.89, 12.92], [-0.03, 17.26, 12.92], [-0.92, 11.48, 13.7], [3.48, 6.89, 15.16], [-0.45, 9.19, 15.94], [-0.45, 13.78, 15.94], [2.59, 6.89, 15.94], [-3.5, 11.48, 15.94], [-3.5, 10.3, 15.94], [-3.5, 12.67, 15.94], [1.69, 6.89, 16.71], [0.06, 2.3, 18.16], [2.24, 4.58, 19.05], [-3.79, 9.14, 18.94], [-0.76, 11.46, 19.0], [-0.85, 16.05, 18.95], [-0.84, 14.88, 18.96], [5.22, 8.04, 18.94], [-1.59, 11.43, 19.83], [2.32, 6.89, 21.74], [-1.14, 9.13, 22.22], [-1.1, 13.69, 22.04], [1.68, 6.89, 22.71], [-4.27, 11.39, 21.83], [-4.24, 10.22, 21.74], [1.77, 3.37, 21.92], [1.0, 6.88, 23.68], [1.76, 11.5, 6.77], [-2.36, 4.63, 6.84], [3.72, 9.16, 6.83], [0.66, 11.49, 7.17], [0.68, 16.08, 6.91], [0.69, 14.91, 6.93], [0.68, 17.26, 6.89], [-0.44, 2.3, 7.59], [-1.88, 6.9, 9.06], [0.31, 9.21, 9.88], [0.3, 13.77, 9.89], [-2.74, 6.9, 9.87], [3.35, 11.48, 9.86], [3.35, 10.3, 9.87], [3.34, 12.65, 9.86], [-3.59, 6.89, 10.68], [0.87, 11.48, 12.15], [3.02, 13.78, 12.92], [3.02, 9.19, 12.92], [-0.03, 2.3, 12.92], [-0.03, 6.89, 12.92], [-0.03, 5.71, 12.92], [-0.03, 8.07, 12.92], [-0.92, 2.3, 13.7], [-2.6, 6.89, 15.16], [5.63, 9.19, 15.94], [-0.45, 4.59, 15.94], [-3.5, 6.89, 15.94], [2.59, 11.48, 15.94], [2.59, 10.3, 15.94], [2.59, 12.67, 15.94], [-4.39, 6.89, 16.71], [0.06, 11.48, 18.16], [2.3, 13.83, 18.94], [2.23, 9.21, 19.04], [-0.76, 2.32, 19.0], [-0.73, 6.88, 19.0], [-0.73, 5.7, 19.01], [-0.74, 8.05, 18.98], [4.5, 11.53, 19.84], [-3.05, 6.89, 21.17], [4.98, 9.26, 22.04], [-1.14, 4.65, 22.23], [-4.17, 6.89, 21.55], [1.81, 11.54, 21.82], [1.77, 10.37, 21.93], [1.85, 12.71, 21.72], [0.8, 16.07, 21.9], [2.72, 12.4, 45.07], [1.73, 14.23, 43.38], [-0.19, 12.4, 43.53], [3.04, 12.4, 41.84], [0.55, 14.23, 40.69], [1.87, 12.39, 39.12], [-2.33, 5.05, 39.12], [0.55, 14.24, 37.57], [3.01, 12.4, 36.42], [1.68, 14.24, 34.86], [-0.2, 12.4, 34.87], [3.01, 12.4, 33.31], [0.55, 14.24, 32.16], [1.87, 12.39, 30.61], [-2.33, 5.05, 30.61], [0.61, 14.25, 28.97], [3.15, 12.41, 27.94], [1.92, 14.24, 26.36], [-0.0, 12.43, 26.06], [2.99, 12.39, 24.74], [-3.37, 6.88, 45.07], [-4.35, 8.72, 43.38], [-0.19, 16.07, 43.53], [-3.04, 6.88, 41.84], [-5.53, 8.72, 40.69], [-4.22, 6.88, 39.12], [-2.33, 8.72, 39.12], [-5.54, 8.73, 37.57], [-3.08, 6.88, 36.42], [-4.4, 8.73, 34.86], [-0.2, 16.08, 34.87], [-3.08, 6.88, 33.31], [-5.54, 8.73, 32.16], [-4.22, 6.88, 30.61], [-2.33, 8.72, 30.61], [-5.48, 8.7, 28.97], [-2.91, 6.88, 27.9], [-4.16, 8.72, 26.36], [0.02, 16.07, 26.04], [-3.07, 6.88, 24.67], [-3.37, 10.56, 45.07], [1.73, 3.21, 43.38], [-0.19, 1.37, 43.53], [-3.04, 10.56, 41.84], [0.55, 3.21, 40.69], [-4.22, 10.56, 39.12], [-2.33, 12.4, 39.12], [0.55, 3.21, 37.57], [-3.08, 10.56, 36.42], [1.68, 3.22, 34.86], [-0.2, 1.38, 34.87], [-3.08, 10.56, 33.31], [0.55, 3.22, 32.16], [-4.22, 10.56, 30.61], [-2.33, 12.4, 30.61], [0.58, 3.17, 29.0], [-2.93, 10.54, 27.94], [1.9, 3.21, 26.43], [0.0, 1.33, 26.06], [-3.09, 10.57, 24.75], [2.72, 5.05, 45.07], [1.73, 6.88, 43.38], [-0.19, 5.05, 43.53], [3.04, 5.05, 41.84], [0.55, 6.88, 40.69], [1.87, 5.04, 39.12], [3.75, 6.88, 39.12], [0.55, 6.89, 37.57], [3.01, 5.05, 36.42], [1.68, 6.89, 34.86], [-0.2, 5.05, 34.87], [3.01, 5.05, 33.31], [0.55, 6.89, 32.16], [1.87, 5.04, 30.61], [3.75, 6.88, 30.61], [0.53, 6.88, 29.05], [3.01, 5.13, 27.89], [1.72, 6.89, 25.95], [-0.09, 4.92, 26.05], [3.1, 4.89, 24.77], [2.72, 8.72, 45.07], [1.73, 10.56, 43.38], [-0.19, 8.72, 43.53], [3.04, 8.72, 41.84], [0.55, 10.56, 40.69], [1.87, 8.72, 39.12], [3.75, 10.56, 39.12], [0.55, 10.56, 37.57], [3.01, 8.72, 36.42], [1.68, 10.57, 34.86], [-0.2, 8.73, 34.87], [3.01, 8.72, 33.31], [0.55, 10.57, 32.16], [1.87, 8.72, 30.61], [3.75, 10.56, 30.61], [0.58, 10.59, 29.0], [3.0, 8.63, 27.89], [1.9, 10.56, 26.43], [-0.09, 8.85, 26.05], [3.1, 8.88, 24.77]], "relaxed_positions_A": [[-4.32, 11.5, 6.77], [-2.36, 13.82, 6.84], [-2.37, 9.16, 6.83], [0.66, 2.31, 7.17], [0.68, 6.89, 6.91], [0.69, 5.72, 6.93], [0.68, 8.07, 6.89], [-0.44, 11.49, 7.59], [4.2, 6.9, 9.06], [-5.78, 9.21, 9.88], [0.3, 4.58, 9.89], [3.35, 6.9, 9.87], [-2.74, 11.48, 9.86], [-2.73, 10.3, 9.87], [-2.74, 12.65, 9.86], [2.49, 6.89, 10.68], [0.87, 2.3, 12.15], [3.02, 4.59, 12.92], [-3.07, 9.19, 12.92], [-0.03, 11.48, 12.92], [-0.03, 16.08, 12.92], [-0.03, 14.89, 12.92], [-0.03, 17.26, 12.92], [-0.92, 11.48, 13.7], [3.48, 6.89, 15.16], [-0.45, 9.19, 15.94], [-0.45, 13.78, 15.94], [2.59, 6.89, 15.94], [-3.5, 11.48, 15.94], [-3.5, 10.3, 15.94], [-3.5, 12.67, 15.94], [1.69, 6.89, 16.71], [0.07, 2.3, 18.18], [2.21, 4.55, 18.99], [-3.82, 9.12, 18.9], [-0.78, 11.45, 19.0], [-0.89, 16.07, 18.97], [-0.88, 14.89, 18.97], [5.19, 8.06, 18.96], [-1.62, 11.41, 19.81], [2.25, 6.88, 21.74], [-1.19, 9.09, 22.13], [-1.15, 13.67, 21.95], [1.63, 6.88, 22.72], [-4.33, 11.4, 21.79], [-4.28, 10.23, 21.69], [1.7, 3.39, 21.91], [0.97, 6.88, 23.71], [1.76, 11.5, 6.77], [-2.36, 4.63, 6.84], [3.72, 9.16, 6.83], [0.66, 11.49, 7.17], [0.68, 16.08, 6.91], [0.69, 14.91, 6.93], [0.68, 17.26, 6.89], [-0.44, 2.3, 7.59], [-1.88, 6.9, 9.06], [0.31, 9.21, 9.88], [0.3, 13.77, 9.89], [-2.74, 6.9, 9.87], [3.35, 11.48, 9.86], [3.35, 10.3, 9.87], [3.34, 12.65, 9.86], [-3.59, 6.89, 10.68], [0.87, 11.48, 12.15], [3.02, 13.78, 12.92], [3.02, 9.19, 12.92], [-0.03, 2.3, 12.92], [-0.03, 6.89, 12.92], [-0.03, 5.71, 12.92], [-0.03, 8.07, 12.92], [-0.92, 2.3, 13.7], [-2.6, 6.89, 15.16], [5.63, 9.19, 15.94], [-0.45, 4.59, 15.94], [-3.5, 6.89, 15.94], [2.59, 11.48, 15.94], [2.59, 10.3, 15.94], [2.59, 12.67, 15.94], [-4.39, 6.89, 16.71], [0.07, 11.48, 18.18], [2.27, 13.84, 18.9], [2.21, 9.22, 18.99], [-0.77, 2.33, 19.0], [-0.75, 6.89, 19.02], [-0.75, 5.71, 19.03], [-0.75, 8.06, 19.02], [4.46, 11.54, 19.81], [-3.15, 6.88, 21.15], [4.93, 9.28, 21.95], [-1.19, 4.67, 22.13], [-4.26, 6.88, 21.56], [1.75, 11.55, 21.79], [1.7, 10.38, 21.91], [1.81, 12.72, 21.69], [0.72, 16.07, 21.96], [2.76, 12.4, 44.98], [1.78, 14.24, 43.29], [-0.15, 12.4, 43.44], [3.08, 12.4, 41.75], [0.6, 14.23, 40.6], [1.91, 12.4, 39.04], [-2.28, 5.05, 39.03], [0.59, 14.24, 37.48], [3.05, 12.4, 36.33], [1.73, 14.24, 34.78], [-0.15, 12.4, 34.78], [3.05, 12.4, 33.22], [0.59, 14.24, 32.08], [1.91, 12.4, 30.52], [-2.28, 5.05, 30.52], [0.64, 14.25, 28.92], [3.16, 12.41, 27.9], [1.93, 14.24, 26.31], [0.0, 12.44, 26.05], [3.0, 12.39, 24.71], [-3.32, 6.89, 44.98], [-4.31, 8.72, 43.29], [-0.15, 16.07, 43.44], [-3.0, 6.88, 41.75], [-5.48, 8.72, 40.6], [-4.17, 6.88, 39.04], [-2.28, 8.72, 39.03], [-5.49, 8.73, 37.48], [-3.03, 6.89, 36.33], [-4.36, 8.73, 34.78], [-0.15, 16.08, 34.78], [-3.03, 6.89, 33.22], [-5.49, 8.73, 32.08], [-4.17, 6.88, 30.52], [-2.28, 8.72, 30.52], [-5.45, 8.71, 28.92], [-2.9, 6.88, 27.87], [-4.15, 8.71, 26.31], [0.03, 16.07, 26.04], [-3.06, 6.88, 24.65], [-3.32, 10.56, 44.98], [1.78, 3.21, 43.29], [-0.15, 1.37, 43.44], [-3.0, 10.56, 41.75], [0.6, 3.21, 40.6], [-4.17, 10.56, 39.04], [-2.28, 12.4, 39.03], [0.59, 3.22, 37.48], [-3.03, 10.56, 36.33], [1.73, 3.22, 34.78], [-0.15, 1.38, 34.78], [-3.03, 10.56, 33.22], [0.59, 3.22, 32.08], [-4.17, 10.56, 30.52], [-2.28, 12.4, 30.52], [0.61, 3.17, 28.94], [-2.92, 10.55, 27.9], [1.9, 3.2, 26.37], [0.0, 1.33, 26.04], [-3.08, 10.57, 24.71], [2.76, 5.05, 44.98], [1.78, 6.89, 43.29], [-0.15, 5.05, 43.44], [3.08, 5.05, 41.75], [0.6, 6.88, 40.6], [1.91, 5.05, 39.04], [3.8, 6.89, 39.03], [0.59, 6.89, 37.48], [3.05, 5.05, 36.33], [1.73, 6.89, 34.78], [-0.15, 5.05, 34.78], [3.05, 5.05, 33.22], [0.59, 6.89, 32.08], [1.91, 5.05, 30.52], [3.8, 6.89, 30.52], [0.56, 6.88, 28.98], [3.02, 5.12, 27.85], [1.7, 6.88, 25.93], [-0.1, 4.91, 26.04], [3.1, 4.9, 24.74], [2.76, 8.72, 44.98], [1.78, 10.56, 43.29], [-0.15, 8.72, 43.44], [3.08, 8.72, 41.75], [0.6, 10.56, 40.6], [1.91, 8.72, 39.04], [3.8, 10.56, 39.03], [0.59, 10.57, 37.48], [3.05, 8.72, 36.33], [1.73, 10.57, 34.78], [-0.15, 8.73, 34.78], [3.05, 8.72, 33.22], [0.59, 10.57, 32.08], [1.91, 8.72, 30.52], [3.8, 10.56, 30.52], [0.61, 10.59, 28.94], [3.02, 8.65, 27.85], [1.9, 10.56, 26.37], [-0.1, 8.86, 26.04], [3.1, 8.87, 24.74]], "largest_force_eV_per_A": 0.033}, "run_times": ["structure search with the learned potential PET-MAD and D3 (196 atoms): 906 s on 16 vCPUs (AMD EPYC).", "r²SCAN+rVV10 potentials and edges of a bulk crystal in our DFT code, 2 runs (8 atoms): 6 to 7 s each on 16 vCPUs (AMD EPYC).", "HSE06 band edges of a bulk crystal in our DFT code (8 atoms): 7 s on 16 vCPUs (AMD EPYC).", "HSE06 band edges of a bulk crystal in our DFT code (8 atoms): 21 s on 16 vCPUs (AMD EPYC).", "r²SCAN+rVV10 relaxation of a slab in our DFT code, 3 runs (96 to 196 atoms): 70 to 651 s each on 16 vCPUs (Intel Xeon).", "r²SCAN+rVV10 single point of a slab in our DFT code, 3 runs (96 to 196 atoms): 48 to 132 s each on 16 vCPUs (Intel Xeon)."]}